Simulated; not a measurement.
{"formula": "Ru4Ga3B2", "space_group": "P4/mmm", "property": "plasma frequency and Fermi velocity", "method": {"name": "r²SCAN", "program": "The DFT code and BoltzTraP2 26.3.1", "known_error": "In our tests on 28 metals, its plasma frequencies missed the measured ones by 13% in the median and were mostly too high, most of all in the magnets Fe and FeSn, at 1.7 and 2.6 times the measured."}, "notes": ["BoltzTraP2 interpolated the bands from 255 irreducible k-points. The sums over the Fermi surface are at 300 K, without spin–orbit coupling. The plasma frequency is Drude's, unscreened. All electrons are taken to have one mean free path λ, which isn't calculated. Correlations that make electrons heavier are left out."], "structure": {"cell": {"a": 8.553, "c": 2.918}, "sites": [["Ru", "4j", 0.3223, 0.3223, 0], ["Ru", "4l", 0.2558, 0, 0], ["Ga", "1b", 0, 0, 0.5], ["Ga", "1d", 0.5, 0.5, 0.5], ["Ga", "4o", 0.1485, 0.5, 0.5], ["B", "4k", 0.1923, 0.1923, 0.5]], "relaxed_in": "r²SCAN", "starting_structure": "a guess, made by putting other elements into another crystal's structure, and relaxing or resizing it with learned potentials"}, "values": {"plasma_frequency_eV": 3.36, "rms_fermi_velocity_1e5_m_per_s": 4.39, "resistivity_times_mean_free_path_1e-16_ohm_m2": 21.1, "lowest_plasma_frequency_eV": 2.73, "highest_plasma_frequency_eV": 4.34, "resistivity_times_mean_free_path_along_best_axis_1e-16_ohm_m2": 12.6, "resistivity_times_mean_free_path_along_worst_axis_1e-16_ohm_m2": 32.1}, "ground_state": {"method": "r²SCAN", "program": "dft", "energy_above_hull_meV_per_atom": 66, "magnetic_order": "none"}, "notes_on_the_results": {"notes": ["The plasma frequency is 2.73 eV in the ab plane and 4.34 along c, with a root mean square of 3.36. On their own k-mesh, these sums have 0.27 states per eV and atom at the Fermi level.", "The resistivity times λ is 32.1 × 10⁻¹⁶ Ω m² in the ab plane and 12.6 along c, with a harmonic mean of 21.1."]}, "run_times": {"this_property": ["r²SCAN single point with band energies, 5 runs (18 atoms, 224 k-points): from 13 s (bands at 54 k-points) to 53 s (bands at 320 k-points) on 16 vCPUs (Intel Xeon), summing to 2.7 min.", "BoltzTraP2, band interpolation and Boltzmann transport, 3 runs (18 atoms, 10 bands): from 5 s (54 irreducible k-points) to 7 s (255 irreducible k-points) on 4 vCPUs (AMD EPYC), summing to 17 s.", "Together these used 44 vCPU-minutes."]}}